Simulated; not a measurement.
{"material": "amorphous Al₅₁Si₄₄La₅ oxynitride with 15% N", "family": "silicate, aluminate and oxynitride glasses", "design": {"Al": 51, "Mg": 0, "Sr": 0, "La": 5, "Y": 0, "Sc": 0, "Ta": 0, "Ti": 0, "nitrogen": 15}, "nominal_atomic_percent": {"Al": 19.61, "Si": 16.92, "La": 1.92, "O": 52.31, "N": 9.23}, "method": "One small cell of this glass, which a learned potential quenched from the melt. r²SCAN in the DFT code relaxed the atoms without spin, in a cell whose volume the potential had set, and HSE06 was run on the result. A gap lies between a cell's highest filled and lowest empty levels at Γ, so tail and defect states count. The formation energy is from the elements' crystals and O₂ and N₂ molecules, with no correction. The quench is many orders of magnitude faster than any real melt's, and the glass has no hydrogen or pores, so a deposited film may be denser or lighter. This composition may crystallise, unmix or lose nitrogen when it is really melted.", "check_against_measurements": "None of these values has been checked against measurements.", "atoms_in_the_cell": {"Al": 15, "La": 2, "N": 7, "O": 41, "Si": 13}, "shows_crystalline_order": false, "formation_energy_ev_per_atom": -2.791, "r2scan_gap_ev": 3.457, "hse06_gap_ev": 4.969, "relaxation": {"converged": true, "steps": 6, "energy_change_ev": -0.077, "largest_force_left_ev_per_angstrom": 0.054}, "structure_from_the_learned_potential": {"cubic_cell_side_angstrom": 9.955, "positions_angstrom": {"Al": [[9.214, 2.958, 0.088], [2.621, 8.682, 7.61], [7.289, 6.237, 3.745], [0.058, 4.779, 5.136], [4.834, 4.542, 3.514], [3.769, 5.979, 8.337], [8.587, 3.477, 3.259], [7.368, 9.484, 3.269], [1.979, 8.058, 1.95], [4.465, 8.466, 0.146], [7.864, 8.069, 5.852], [9.609, 8.277, 8.586], [9.848, 5.452, 0.951], [1.655, 0.789, 9.819], [2.713, 3.129, 7.324]], "La": [[4.312, 8.376, 4.777], [6.124, 4.718, 0.382]], "N": [[5.109, 4.343, 5.353], [4.6, 2.915, 2.538], [6.592, 6.704, 5.394], [1.103, 9.591, 8.324], [8.724, 8.726, 0.272], [4.366, 2.343, 7.391], [1.376, 6.384, 1.411]], "O": [[9.866, 1.363, 0.366], [2.16, 3.26, 5.678], [0.029, 3.08, 4.331], [2.187, 1.785, 3.423], [8.198, 6.13, 0.656], [3.662, 5.702, 2.926], [3.821, 5.377, 0.237], [5.209, 1.682, 4.877], [2.778, 1.653, 0.814], [9.389, 7.865, 4.917], [6.066, 7.627, 0.268], [3.662, 8.325, 1.65], [7.654, 2.84, 9.22], [5.465, 5.357, 7.956], [8.797, 0.264, 2.585], [3.437, 7.644, 8.815], [6.28, 5.242, 2.702], [5.881, 0.331, 2.716], [8.354, 8.278, 7.454], [6.408, 0.725, 7.993], [2.362, 4.836, 7.943], [0.961, 0.977, 5.752], [1.958, 8.093, 6.13], [6.946, 2.829, 6.613], [8.999, 1.391, 7.529], [4.016, 9.616, 6.849], [0.187, 4.372, 9.432], [1.222, 5.963, 4.779], [1.533, 2.087, 8.189], [4.249, 0.1, 9.301], [4.125, 6.675, 6.441], [9.845, 4.644, 6.854], [7.432, 7.749, 2.587], [9.076, 3.852, 1.613], [2.175, 3.905, 1.807], [7.166, 2.551, 3.298], [1.875, 8.289, 3.689], [8.606, 5.081, 4.044], [0.54, 6.742, 8.495], [6.986, 9.28, 4.929], [1.146, 9.456, 1.2]], "Si": [[0.71, 5.213, 8.095], [2.771, 5.422, 1.578], [5.482, 5.746, 6.282], [0.598, 0.975, 7.352], [4.762, 0.733, 7.895], [5.385, 2.82, 6.055], [9.505, 9.887, 1.199], [7.578, 7.646, 0.883], [5.708, 1.839, 3.302], [1.39, 2.213, 4.751], [1.035, 7.562, 4.901], [2.97, 2.51, 2.135], [7.496, 1.922, 7.834]]}}, "structure_relaxed_by_dft": {"cubic_cell_side_angstrom": 9.955, "positions_angstrom": {"Al": [[9.213, 2.953, 0.073], [2.62, 8.667, 7.596], [7.282, 6.246, 3.743], [0.066, 4.797, 5.114], [4.824, 4.539, 3.522], [3.763, 5.984, 8.328], [8.566, 3.484, 3.254], [7.388, 9.504, 3.304], [1.994, 8.061, 1.957], [4.476, 8.465, 0.16], [7.871, 8.09, 5.863], [9.592, 8.275, 8.589], [9.851, 5.453, 0.959], [1.673, 0.778, 9.81], [2.727, 3.128, 7.295]], "La": [[4.278, 8.412, 4.759], [6.107, 4.756, 0.374]], "N": [[5.116, 4.344, 5.359], [4.576, 2.9, 2.571], [6.586, 6.727, 5.392], [1.103, 9.58, 8.315], [8.724, 8.732, 0.288], [4.386, 2.35, 7.405], [1.38, 6.388, 1.428]], "O": [[9.885, 1.364, 0.363], [2.185, 3.234, 5.647], [0.03, 3.097, 4.32], [2.154, 1.752, 3.406], [8.202, 6.143, 0.667], [3.665, 5.703, 2.923], [3.814, 5.369, 0.239], [5.223, 1.675, 4.89], [2.783, 1.654, 0.812], [9.387, 7.847, 4.921], [6.069, 7.609, 0.282], [3.677, 8.327, 1.668], [7.65, 2.816, 9.213], [5.461, 5.368, 7.953], [8.831, 0.263, 2.602], [3.435, 7.649, 8.822], [6.274, 5.237, 2.702], [5.882, 0.318, 2.734], [8.331, 8.278, 7.473], [6.414, 0.703, 7.983], [2.357, 4.828, 7.922], [0.931, 0.971, 5.737], [1.946, 8.102, 6.117], [6.964, 2.823, 6.612], [9.001, 1.365, 7.54], [4.004, 9.631, 6.867], [0.173, 4.377, 9.421], [1.24, 5.966, 4.762], [1.554, 2.073, 8.16], [4.273, 0.105, 9.328], [4.107, 6.673, 6.446], [9.839, 4.647, 6.834], [7.433, 7.772, 2.597], [9.067, 3.847, 1.599], [2.162, 3.897, 1.828], [7.159, 2.541, 3.298], [1.872, 8.295, 3.686], [8.606, 5.094, 4.024], [0.535, 6.741, 8.487], [7.014, 9.321, 4.96], [1.162, 9.452, 1.183]], "Si": [[0.705, 5.214, 8.074], [2.762, 5.412, 1.597], [5.474, 5.764, 6.274], [0.602, 0.964, 7.338], [4.768, 0.734, 7.917], [5.4, 2.826, 6.057], [9.522, 9.888, 1.209], [7.577, 7.656, 0.9], [5.707, 1.823, 3.311], [1.368, 2.203, 4.739], [1.027, 7.557, 4.884], [2.952, 2.5, 2.142], [7.498, 1.902, 7.825]]}}, "run_times": ["a learned potential's quench at 7 K/ps in LAMMPS, 4 melts to a run, 4 runs (398 to 403 atoms): 4,702 to 5,490 s each on 4 vCPUs (AMD EPYC).", "a learned potential's quench of 6 small cells in LAMMPS (78 atoms): 332 s on 4 vCPUs (AMD EPYC).", "r²SCAN relaxation, 6 runs (78 to 83 atoms): 24 to 52 s each on 16 vCPUs (AMD EPYC).", "r²SCAN single point, 6 runs (78 to 83 atoms): 6 to 16 s each on 16 vCPUs (AMD EPYC, Intel Xeon).", "HSE06 single point, 6 runs (78 to 83 atoms): 12 to 20 s each on 16 vCPUs (AMD EPYC)."]}